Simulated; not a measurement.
{"formula": "Fr3LaF6", "space_group": "C2/m", "property": "effective masses", "method": {"name": "r²SCAN without spin–orbit coupling or phonons, as the bare bands' conductivity masses, averaged over each edge's carriers at 300 K", "program": "The DFT code and BoltzTraP2 26.3.1", "known_error": "In our tests against HSE06 with spin–orbit coupling, r²SCAN's mean masses were 8% off for the electrons of 12 semiconductors and 13% off for the holes of nine, which were mostly too light."}, "notes": ["A carrier's mass is the harmonic mean over directions.", "The distance to the next band is the least at one k-point, among the states within 0.1 eV of the edge.", "Spin–orbit coupling on its heavy atoms can change the masses markedly.", "The remaining notes are on the crystal's structure and ground state.", "Nearly all the compounds of Fr from which the hull is built are copies of like elements' compounds, so a missing competing phase is likelier than usual.", "The gap of a halide in r²SCAN is typically 25 to 35% too narrow, by our tests.", "With spin–orbit coupling a gap in r²SCAN is usually too narrow, so it needn't be nearer the real one than the gap without."], "values": {"electron_mass_mₑ": 0.44, "electron_masses_by_direction_mₑ": {"at 6° from the normal to the bc plane": 0.41, "along b": 0.44, "at 6° from c": 0.5}, "electron_density_of_states_mass_mₑ": 0.44, "effective_density_of_conduction_states_at_300_K_per_cm3": 7.3e+18, "conduction_bottom_at": "Γ", "distance_to_the_next_conduction_band_eV": 1.36, "hole_mass_mₑ": 2.9, "hole_masses_by_direction_mₑ": {"at 4° from the normal to the bc plane": 2.5, "along b": 3.0, "at 4° from c": 3.3}, "hole_density_of_states_mass_mₑ": 4.1, "effective_density_of_valence_states_at_300_K_per_cm3": 2.1e+20, "valence_top_at": "Γ", "distance_to_the_next_valence_band_eV": 0.0}, "structure": {"cell": {"a": 12.303, "b": 7.14, "c": 7.366, "beta": 123.88}, "sites": [["Fr", "2a", 0, 0, 0], ["Fr", "4i", 0.2452, 0, 0.7292], ["La", "2d", 0, 0.5, 0.5], ["F", "4i", 0.2903, 0, 0.1797], ["F", "8j", 0.0677, 0.2726, 0.3559]], "relaxed_in": "r²SCAN", "starting_structure": "a guess, made by putting other elements into another crystal's structure, with its cell estimated from like compounds, by learned potentials and a fit to DFT's volumes"}, "ground_state": {"method": "r²SCAN", "program": "dft", "energy_above_hull_meV_per_atom": 21, "magnetic_order": "none"}, "run_times": {"this_property": ["r²SCAN single point with band energies, 2 runs (10 atoms, 36 k-points): 29 s (bands at 46 k-points) and 35 s (bands at 57 k-points) on 4 vCPUs (Intel Xeon).", "r²SCAN single point with band energies, 4 runs (10 atoms, 36 k-points): from 29 s (bands at 320 k-points) to 60 s (bands at 284 k-points) on 16 vCPUs (Intel Xeon), summing to 2.9 min.", "BoltzTraP2, band interpolation and Boltzmann transport (10 atoms, 6 bands, 629 irreducible k-points): 26 s on 4 vCPUs (AMD EPYC).", "Together these used 52 vCPU-minutes."]}}